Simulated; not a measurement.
{"series": "Wet etching by water, helped by F⁻, with 3 further water molecules: Si–OSiH₃, with OH or F on the centre", "what_changes": "the number of F groups on the centre", "about": "These values are gathered from the members' own records, and the series may have further members that aren't given here. A pair of members is compared in the methods that have both. The methods disagree on it if two put it in opposite orders, each by more than any stated margin, and it's otherwise too close to tell if one is within that margin. Signs are counted likewise. A percentage is null where the mean size is within the margin. Agreement between methods doesn't show that they're right.", "quantities": [{"quantity": "the free-energy barrier at 25 °C, in kJ/mol, as the largest rise from the separate reactants, their complex or an intermediate", "methods_and_checks": ["Each cluster is a free molecule, whose name gives the bond that breaks after a dash, or as atoms 1 and 2 of its SMILES, and one step's rate isn't a film's etch rate. The functionals' values are def2-TZVPD single points by PySCF 2.15.1, in SMD water unless another continuum is named, on B3LYP-D4's structures, which a learned potential proposed, and with B3LYP-D4's vibrations. Any CCSD(T) is Psi4 1.11's DLPNO, with MP2's correction to the basis limit and ωB97M-V's solvation. The separate reactants are the cluster alone, and the etchant with its waters, each at 1 mol/L but for water, which is pure. Every method's barrier is along the path whose top is the lowest found by ωB97M-V, though it may start from a minimum beside that path, and every method's highest free energy is on that same path, which needn't be the lowest by the other methods. These calculations missed their check against measurements. ωB97M-V's barriers are 13 kJ/mol (17%) off on average for molecules in water, and order 49 of 53 clearly different pairs rightly, but its differences are about as far off as the measured ones are large. Against films' etch rates it's 27 kJ/mol (30%) off for Si, Ge and their compounds, and 44 (54%) too low for metals' oxides. It orders only 24 of 35 clear pairs of films rightly, and wrongly makes nitride faster than silica in dilute HF, and Ge slower than Si in H₂O₂.", "Water's own path also runs in such a bath, so a barrier above water's doesn't mean that this etchant slows the step."], "members": [{"member": "Si(OH)₃–OSiH₃", "note": "Associative.", "ωB97M-V": 85.3, "PBE0-D3(BJ)": 86.9, "r²SCAN-D4": 79.0, "LC-ωPBE-D3(BJ)": 92.5, "CCSD(T)": 94.8, "ωB97M-V in C-PCM": 78.4}, {"member": "Si(OH)₂F–OSiH₃", "note": "Associative. Its record lists a doubt.", "ωB97M-V": 56.6, "PBE0-D3(BJ)": 58.3, "r²SCAN-D4": 49.6, "LC-ωPBE-D3(BJ)": 60.5, "CCSD(T)": 65.0, "ωB97M-V in C-PCM": 49.5}, {"member": "Si(OH)F₂–OSiH₃", "note": "Associative.", "ωB97M-V": 61.1, "PBE0-D3(BJ)": 57.3, "r²SCAN-D4": 56.5, "LC-ωPBE-D3(BJ)": 63.2, "CCSD(T)": 68.6, "ωB97M-V in C-PCM": 56.3}], "agreement": {"margin": 4.0, "all methods": {"on_each_member's_sign": {"agree": 3, "disagree": 0}, "on_each_pair's_order": {"agree": 2, "disagree": 0, "too_close_to_tell": 1}}, "PBE0-D3(BJ) against ωB97M-V": {"on_each_member's_sign": {"agree": 3, "disagree": 0}, "on_each_pair's_order": {"agree": 2, "disagree": 0, "too_close_to_tell": 1}, "mean_difference": -0.167, "mean_absolute_difference_as_percent_of_the_mean_size": 3.5, "mean_absolute_difference_in_changes_between_members_as_percent_of_their_mean_size": 19.2}, "r²SCAN-D4 against ωB97M-V": {"on_each_member's_sign": {"agree": 3, "disagree": 0}, "on_each_pair's_order": {"agree": 3, "disagree": 0}, "mean_difference": -5.97, "mean_absolute_difference_as_percent_of_the_mean_size": 8.8, "mean_absolute_difference_in_changes_between_members_as_percent_of_their_mean_size": 8.4}, "LC-ωPBE-D3(BJ) against ωB97M-V": {"on_each_member's_sign": {"agree": 3, "disagree": 0}, "on_each_pair's_order": {"agree": 2, "disagree": 0, "too_close_to_tell": 1}, "mean_difference": 4.4, "mean_absolute_difference_as_percent_of_the_mean_size": 6.5, "mean_absolute_difference_in_changes_between_members_as_percent_of_their_mean_size": 17.8}, "CCSD(T) against ωB97M-V": {"on_each_member's_sign": {"agree": 3, "disagree": 0}, "on_each_pair's_order": {"agree": 2, "disagree": 0, "too_close_to_tell": 1}, "mean_difference": 8.47, "mean_absolute_difference_as_percent_of_the_mean_size": 12.5, "mean_absolute_difference_in_changes_between_members_as_percent_of_their_mean_size": 7.0}, "ωB97M-V in C-PCM against ωB97M-V": {"on_each_member's_sign": {"agree": 3, "disagree": 0}, "on_each_pair's_order": {"agree": 3, "disagree": 0}, "mean_difference": -6.27, "mean_absolute_difference_as_percent_of_the_mean_size": 9.3, "mean_absolute_difference_in_changes_between_members_as_percent_of_their_mean_size": 8.0}}}, {"quantity": "the path's highest free energy above the separate reactants at 25 °C, in kJ/mol", "methods_and_checks": ["Each cluster is a free molecule, whose name gives the bond that breaks after a dash, or as atoms 1 and 2 of its SMILES, and one step's rate isn't a film's etch rate. The functionals' values are def2-TZVPD single points by PySCF 2.15.1, in SMD water unless another continuum is named, on B3LYP-D4's structures, which a learned potential proposed, and with B3LYP-D4's vibrations. Any CCSD(T) is Psi4 1.11's DLPNO, with MP2's correction to the basis limit and ωB97M-V's solvation. The separate reactants are the cluster alone, and the etchant with its waters, each at 1 mol/L but for water, which is pure. Every method's barrier is along the path whose top is the lowest found by ωB97M-V, though it may start from a minimum beside that path, and every method's highest free energy is on that same path, which needn't be the lowest by the other methods. These calculations missed their check against measurements. ωB97M-V's barriers are 13 kJ/mol (17%) off on average for molecules in water, and order 49 of 53 clearly different pairs rightly, but its differences are about as far off as the measured ones are large. Against films' etch rates it's 27 kJ/mol (30%) off for Si, Ge and their compounds, and 44 (54%) too low for metals' oxides. It orders only 24 of 35 clear pairs of films rightly, and wrongly makes nitride faster than silica in dilute HF, and Ge slower than Si in H₂O₂.", "Water's own path also runs in such a bath, so a barrier above water's doesn't mean that this etchant slows the step."], "members": [{"member": "Si(OH)₃–OSiH₃", "ωB97M-V": 85.3, "PBE0-D3(BJ)": 86.9, "r²SCAN-D4": 79.0, "LC-ωPBE-D3(BJ)": 92.5, "CCSD(T)": 94.8, "ωB97M-V in C-PCM": 78.4}, {"member": "Si(OH)₂F–OSiH₃", "ωB97M-V": 56.6, "PBE0-D3(BJ)": 58.3, "r²SCAN-D4": 49.6, "LC-ωPBE-D3(BJ)": 60.5, "CCSD(T)": 65.0, "ωB97M-V in C-PCM": 49.5}, {"member": "Si(OH)F₂–OSiH₃", "ωB97M-V": 58.3, "PBE0-D3(BJ)": 57.3, "r²SCAN-D4": 49.3, "LC-ωPBE-D3(BJ)": 63.2, "CCSD(T)": 68.6, "ωB97M-V in C-PCM": 47.4}], "agreement": {"margin": 4.0, "all methods": {"on_each_member's_sign": {"agree": 3, "disagree": 0}, "on_each_pair's_order": {"agree": 2, "disagree": 0, "too_close_to_tell": 1}}, "PBE0-D3(BJ) against ωB97M-V": {"on_each_member's_sign": {"agree": 3, "disagree": 0}, "on_each_pair's_order": {"agree": 2, "disagree": 0, "too_close_to_tell": 1}, "mean_difference": 0.767, "mean_absolute_difference_as_percent_of_the_mean_size": 2.1, "mean_absolute_difference_in_changes_between_members_as_percent_of_their_mean_size": 9.4}, "r²SCAN-D4 against ωB97M-V": {"on_each_member's_sign": {"agree": 3, "disagree": 0}, "on_each_pair's_order": {"agree": 2, "disagree": 0, "too_close_to_tell": 1}, "mean_difference": -7.43, "mean_absolute_difference_as_percent_of_the_mean_size": 11.1, "mean_absolute_difference_in_changes_between_members_as_percent_of_their_mean_size": 9.4}, "LC-ωPBE-D3(BJ) against ωB97M-V": {"on_each_member's_sign": {"agree": 3, "disagree": 0}, "on_each_pair's_order": {"agree": 2, "disagree": 0, "too_close_to_tell": 1}, "mean_difference": 5.33, "mean_absolute_difference_as_percent_of_the_mean_size": 8.0, "mean_absolute_difference_in_changes_between_members_as_percent_of_their_mean_size": 11.5}, "CCSD(T) against ωB97M-V": {"on_each_member's_sign": {"agree": 3, "disagree": 0}, "on_each_pair's_order": {"agree": 2, "disagree": 0, "too_close_to_tell": 1}, "mean_difference": 9.4, "mean_absolute_difference_as_percent_of_the_mean_size": 14.1, "mean_absolute_difference_in_changes_between_members_as_percent_of_their_mean_size": 6.6}, "ωB97M-V in C-PCM against ωB97M-V": {"on_each_member's_sign": {"agree": 3, "disagree": 0}, "on_each_pair's_order": {"agree": 2, "disagree": 0, "too_close_to_tell": 1}, "mean_difference": -8.3, "mean_absolute_difference_as_percent_of_the_mean_size": 12.4, "mean_absolute_difference_in_changes_between_members_as_percent_of_their_mean_size": 13.9}}}]}